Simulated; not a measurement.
{"series": "Adsorption of the hydrides of group 15 on hydroxylated wurtzite ZnO(0001), with 5.6 bridging OH per nm²", "what_changes": "the element", "about": "These values are gathered from the members' own records, and the series may have further members that aren't given here. A pair of members is compared in the methods that have both. The methods disagree on it if two put it in opposite orders, each by more than any stated margin, and it's otherwise too close to tell if one is within that margin. Signs are counted likewise. A percentage is null where the mean size is within the margin. Agreement between methods doesn't show that they're right.", "quantities": [{"quantity": "adsorption energy, in eV", "methods_and_checks": ["Plane-wave PAW DFT, with one adsorbate in a periodic slab's cell. A learned potential proposed the poses, r²SCAN+rVV10 relaxed the best, and the other functionals took its lowest structure, which they relaxed again on metals and left as it was elsewhere, so another form may be lower in them. Each value is for the lowest structure found in which the adsorbate stays whole, counted from the clean slab and the free adsorbate, and is negative for binding. A member that reacted in every start, or in effect in its lowest structure, is missing. Reactions weren't searched for and no barrier was calculated, so a member with no remark on a lower product may be only metastable too. Members can also differ in their cell, as each one's coverage shows, and unlike surfaces in their slab's thickness and in how fully they're ended."], "members": [{"member": "NH3", "note": "0.9 per nm²; N bonded to the surface's Zn at 2.03 Å, hydrogen-bonded, with 4 Zn–O bonds of the slab opened; its class is unchecked against measurements", "r²SCAN+rVV10": -1.08, "rev-vdW-DF2": -1.12, "RPBE-D3": -1.34, "HSE06-D3": -1.22, "ωB97M-V": -1.0}, {"member": "PH3", "note": "0.9 per nm²; P bonded to the surface's Zn at 2.44 Å, with 1 Zn–O bond of the slab opened; its class is unchecked against measurements", "r²SCAN+rVV10": -0.49, "rev-vdW-DF2": -0.42, "RPBE-D3": -0.52, "HSE06-D3": -0.54, "ωB97M-V": -0.41}, {"member": "AsH3", "note": "0.9 per nm²; As partly bonded to the surface's Zn at 3.08 Å; its class is unchecked against measurements", "r²SCAN+rVV10": -0.42, "rev-vdW-DF2": -0.29, "RPBE-D3": -0.43, "HSE06-D3": -0.47, "ωB97M-V": -0.42}], "agreement": {"margin": 0.05, "all methods": {"on_each_member's_sign": {"agree": 3, "disagree": 0}, "on_each_pair's_order": {"agree": 2, "disagree": 0, "too_close_to_tell": 1}}, "rev-vdW-DF2 against r²SCAN+rVV10": {"on_each_member's_sign": {"agree": 3, "disagree": 0}, "on_each_pair's_order": {"agree": 3, "disagree": 0}, "mean_difference": 0.0533, "mean_absolute_difference_as_percent_of_the_mean_size": 12.1, "mean_absolute_difference_in_changes_between_members_as_percent_of_their_mean_size": 25.8}, "RPBE-D3 against r²SCAN+rVV10": {"on_each_member's_sign": {"agree": 3, "disagree": 0}, "on_each_pair's_order": {"agree": 3, "disagree": 0}, "mean_difference": -0.1, "mean_absolute_difference_as_percent_of_the_mean_size": 15.1, "mean_absolute_difference_in_changes_between_members_as_percent_of_their_mean_size": 37.9}, "HSE06-D3 against r²SCAN+rVV10": {"on_each_member's_sign": {"agree": 3, "disagree": 0}, "on_each_pair's_order": {"agree": 3, "disagree": 0}, "mean_difference": -0.08, "mean_absolute_difference_as_percent_of_the_mean_size": 12.1, "mean_absolute_difference_in_changes_between_members_as_percent_of_their_mean_size": 13.6}, "ωB97M-V against r²SCAN+rVV10": {"on_each_member's_sign": {"agree": 3, "disagree": 0}, "on_each_pair's_order": {"agree": 2, "disagree": 0, "too_close_to_tell": 1}, "mean_difference": 0.0533, "mean_absolute_difference_as_percent_of_the_mean_size": 8.0, "mean_absolute_difference_in_changes_between_members_as_percent_of_their_mean_size": 12.1}}}]}